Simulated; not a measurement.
{"formula": "VSb2Se4", "space_group": "C2/m", "property": "orbital make-up of the electronic states", "method": {"name": "r²SCAN+rVV10, with Löwdin's projections of the states", "program": "our DFT code", "known_error": "In our tests on 61 crystals, our DFT code and VASP agreed within 0.05 eV on a centre and 1 point on a share nine times in ten, but another choice of orbitals often changes a share by 10 to 60% of itself, and typically moves a centre by 0.1 eV, or by 0.3 for an early metal's d and 0.7 for a metal's p."}, "notes": ["Our DFT code projects the states on free atoms' orbitals, made orthogonal by Löwdin's method, and our own script averages over energy, so counts and shares are approximate.", "A shell's centre is the mean energy of the middle 80% of its filled states, over all its element's atoms, and its marks are the means around their 10% and 90% points. Its count includes its share of the bonds, so a formally empty shell has one too.", "Energies are from the valence-band top, and states are counted down to −17 eV. A shell may have gaps between its marks, so its centre is a mean and needn't be a level. Weight in a distant band can pull a mark far out, and the centre too.", "The shares of the highest filled and the lowest empty state are means over any states that are degenerate with them. Those within 0.3 eV can differ, since a flatter band nearby can outweigh that state.", "The rest of the states lies in shells that aren't named, such as most elements' outer s, or in no orbital, as between the atoms. Most metals' empty p shells aren't projected on, so their neighbours' counts and shares take in part of that weight.", "These states are calculated without spin–orbit coupling, which would split Sb 5p and Se 4p.", "The remaining notes are on the crystal's structure and ground state.", "Without a U, the gap in r²SCAN+rVV10 of a compound with moments on an open d shell can be several times too narrow.", "r²SCAN+rVV10 can choose the wrong magnetic order, or give one to a crystal that really has none."], "structure": {"cell": {"a": 13.001, "b": 3.927, "c": 15.703, "beta": 114.04}, "sites": [["V", "2a", 0, 0, 0], ["V", "2c", 0, 0, 0.5], ["Sb", "4i", 0.2313, 0, 0.3738], ["Sb", "4i", 0.3569, 0, 0.1335], ["Se", "4i", 0.0122, 0, 0.1703], ["Se", "4i", 0.1593, 0, 0.6738], ["Se", "4i", 0.3493, 0, 0.9637], ["Se", "4i", 0.3926, 0, 0.5427]], "relaxed_in": "r²SCAN+rVV10", "starting_structure": "a guess, made by putting other elements into another crystal's structure, and relaxing or resizing it with learned potentials"}, "values": {"filled_shells": {"V 3d": {"electrons_per_atom": 3.8, "centre_eV": -1.16, "lower_mark_eV": -4.0, "upper_mark_eV": -0.2}, "Sb 5s": {"electrons_per_atom": 1.9, "centre_eV": -9.36, "lower_mark_eV": -13.8, "upper_mark_eV": -2.6}, "Sb 5p": {"electrons_per_atom": 2.5, "centre_eV": null, "lower_mark_eV": null, "upper_mark_eV": -2.2}, "Se 4p": {"electrons_per_atom": 4.6, "centre_eV": -3.64, "lower_mark_eV": -6.4, "upper_mark_eV": -1.9}}, "shares_within_0.3_eV_of_the_valence_band_top_percent": {"V 3d": 79, "Se 4p": 11, "Sb 5p": 7, "Sb 5s": 1, "the rest": 2}, "shares_within_0.3_eV_of_the_conduction_band_bottom_percent": {"Sb 5p": 59, "Se 4p": 19, "V 3d": 7, "Sb 5s": 1, "the rest": 14}, "shares_of_the_highest_filled_state_percent": {"V 3d": 71, "Sb 5p": 13, "Se 4p": 12, "Sb 5s": 1, "the rest": 3}, "shares_of_the_lowest_empty_state_percent": {"Sb 5p": 60, "Se 4p": 17, "V 3d": 4, "Sb 5s": 1, "the rest": 18}, "other_spins_edge_below_the_valence_band_top_eV": 0.83, "other_spins_edge_above_the_conduction_band_bottom_eV": 0.07, "top_and_bottom_have_opposite_spins": false}, "ground_state": {"method": "r²SCAN+rVV10", "program": "our DFT code", "energy_above_hull_meV_per_atom": 43, "magnetic_order": "ferromagnetic"}, "notes_on_the_results": {"notes": ["Part of Sb 5p lies far down, among the s bands, which pull its lower mark down to −11.8 eV, and can pull its centre too, which comes out at −4.98 eV, so neither is given as a value."]}, "run_times": {"this_property": ["Our DFT code, r²SCAN+rVV10 single point with density of states (14 atoms, 8×8×8 k-mesh, 15×15×15 k-mesh for the density of states, spin-polarised): 6.2 min on 16 vCPUs (AMD EPYC)."]}}